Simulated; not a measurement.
{"material": "I-4 ZnGa₂Te₄(100) on I-42m Cu₂CdGeSe₄(001)", "family": "junctions of semiconductors and insulators", "design": {"substrate": "Cu2CdGeSe4", "film": "ZnGa2Te4", "fit": 1}, "method": "One abrupt interface between two stoichiometric slabs in vacuum, at 0 K, with the film strained to the substrate. Indices are on the axes of each space group's standard setting. Each crystal was relaxed beforehand in r²SCAN+rVV10 in VASP. The learned potential PET-MAD ranked its faces and endings, and with D3 chose the arrangement, and but for magnetic metals and some other magnets set the film's thinning and inner displacements and each slab's far face, which DFT holds as they are. r²SCAN+rVV10 in our DFT code (PAW, 480 eV, dipole correction) relaxed up to 6 Å on each side of the interface, and the same atoms of each slab alone, for up to three pairs of endings. The values are those of the pair with the highest work of separation less the cost of its two cuts, which is the potential's less what the bare slabs gain in DFT. Band edges are those of the unstrained bulk crystals in HSE06, plus any spin–orbit shift from r²SCAN in VASP, lined up by the atoms' potentials in each slab's middle, and followed to the interface along any field there.", "check_against_measurements": {"summary": "The valence offsets were compared with published measurements on 103 pairs, whatever face was measured, and the conduction offsets on 40, many of them derived from measured gaps. They were 0.91 and 0.93 eV off (root mean square). Half of the valence offsets were within 0.38 eV, but 19 missed by over 1 eV, and the worst by 3.9 eV. Sorted afterwards, those with a face that is said to be made neutral by a partly filled plane, or with a warning of a field, did no better than predicting no change, and those with a gap of over 6 eV were about 1.2 eV off. The work and the dipole are unchecked. About a fifth of the library was added after this comparison: most of its magnets, ordered alloys and semimetals, every crystal of over 24 atoms, and those with Pr, Nd or a noble gas.", "properties": {"valence offset": {"bar": "missed, with a mean error in a change of 0.92 eV, against a bar of 0.35 and 1.76 for predicting no change", "least_change_taken_as_resolved": "0.95 eV"}, "conduction offset": {"bar": "missed, with a mean error in a change of 0.70 eV, against a bar of 0.35 and 1.42 for predicting no change", "least_change_taken_as_resolved": "0.95 eV"}}}, "warnings": ["Nothing tests how far the two crystals would react in time, or whether this interface could be grown. Other faces, endings or oxygen contents can give very different values."], "caution": "Some of these results are doubtful; see the notes after them.", "substrate": {"formula": "Cu2CdGeSe4", "space_group": "I-42m", "lattice_lengths_A": [5.754, 5.754, 11.037], "face": "(001)", "cells_in_the_ending": 1, "outer_planes_before_relaxing": "Cu, Se₂ at 1.3 Å, CdGe at 2.8 Å (the cut goes through a plane of Cu₂, and leaves it partly filled, with Cu)", "on_the_relaxed_bare_face": "each element's outermost atom lies at a depth of 0.0 Å for Cu, 0.1 Å for Se, 1.5 Å for Cd and 1.6 Å for Ge", "hse06_gap_eV": 0.83, "r2scan_rvv10_gap_without_spin_orbit_coupling_eV": 0.17, "spin_orbit_coupling_included": true, "bare_ionisation_energy_eV": 5.3, "bare_electron_affinity_eV": 4.47}, "film": {"formula": "ZnGa2Te4", "space_group": "I-4", "lattice_lengths_A": [5.977, 5.977, 11.822], "face": "(100)", "cells_in_the_ending": 1, "outer_planes_before_relaxing": "Te₂, ZnGa₂ at 1.6 Å, Te₄ at 3.1 Å (the cut goes through a plane of Te₄, and leaves it partly filled, with Te₂)", "on_the_relaxed_bare_face": "each element's outermost atom lies at a depth of 0.0 Å for Te, 1.5 Å for Ga and 2.0 Å for Zn", "note": "The lattice lengths are the unstrained crystal's, and the bare levels the strained film's.", "hse06_gap_eV": 1.54, "r2scan_rvv10_gap_without_spin_orbit_coupling_eV": 1.39, "spin_orbit_coupling_included": true, "bare_ionisation_energy_eV": 5.67, "bare_electron_affinity_eV": 4.13}, "fit": "1 cell of ZnGa₂Te₄(100) on 2 of Cu₂CdGeSe₄(001), with [010] along [100], in 66.2 Å² and 120 atoms; the film is strained by −2.7% and −3.7% in the plane and +3.1% along its normal", "values": {"valence_offset_eV": -1.0, "conduction_offset_eV": -0.29, "work_of_separation_J_per_m2": 0.32, "shortest_distance_across_A": 2.61, "interface_dipole_eV": -0.63, "alignment": "staggered (type II), with the lower conduction edge in ZnGa₂Te₄ and the higher valence edge in Cu₂CdGeSe₄"}, "standard_errors": {"valence_offset_eV": 0.2, "conduction_offset_eV": 0.2, "interface_dipole_eV": 0.2}, "definitions": {"valence_offset_eV": "The film's valence edge less the substrate's.", "conduction_offset_eV": "The film's conduction edge less the substrate's.", "work_of_separation_J_per_m2": "The energy to part the interface into two relaxed slabs, with the film still strained.", "shortest_distance_across_A": "The shortest distance between an atom of the substrate and one of the film.", "interface_dipole_eV": "How far joining raises the film's levels against the substrate's, from where a common vacuum level puts them.", "standard_errors": "Rough allowances for tied endings, a field in a slab, charge in r²SCAN's bands or a semimetal's gap on the k-mesh. They aren't statistical, and leave out the method's own error."}, "search": ["the learned potential PET-MAD, with D3's dispersion, relaxed 32 placings, and has a work of separation of 0.35 J/m² for this one", "Cu₂CdGeSe₄ ends, before relaxing and in one cell of its face, in Cu, Se₂ at 1.3 Å, CdGe at 2.8 Å (the cut goes through a plane of Cu₂, and leaves it partly filled, with Cu)", "ZnGa₂Te₄ ends, before relaxing and in one cell of its face, in Te₂, ZnGa₂ at 1.6 Å, Te₄ at 3.1 Å (the cut goes through a plane of Te₄, and leaves it partly filled, with Te₂)"], "other_endings": [], "bonding": "shortest distance across 2.61 Å (Te–Cu, the film's atom first); contacts within 1.17 times their covalent radii and 0.7 Å of both atoms' shortest: Te–Cu 3.0 per nm² at 2.61–2.62 Å", "structure": {"cell_A": [[5.754, 0.0, 0.0], [0.0, 11.508, 0.0], [0.0, 0.0, 60.48]], "symbols": "Cu Se Se Cd Ge Se Se Cu Cu Se Se Cd Ge Se Se Cu Cu Se Se Cd Ge Se Se Cu Cu Se Se Cd Ge Se Se Cu Cu Se Se Cd Ge Se Se Cu Cu Se Se Cd Ge Se Se Cu Cu Se Se Cd Ge Se Se Cu Cu Se Se Cd Ge Se Se Cu Te Te Zn Ga Ga Te Te Te Te Zn Ga Ga Te Te Te Te Zn Ga Ga Te Te Te Te Zn Ga Ga Te Te Te Te Zn Ga Ga Te Te Te Te Zn Ga Ga Te Te Te Te Zn Ga Ga Te Te Te Te Zn Ga Ga Te Te", "substrate_atoms": 64, "positions_from_the_learned_potential_A": [[2.88, 0.01, 6.66], [1.17, 4.33, 6.71], [4.6, 1.44, 6.71], [2.87, 2.88, 8.17], [5.75, 11.51, 8.24], [4.41, 4.42, 9.73], [1.34, 1.33, 9.73], [5.75, 2.88, 10.98], [2.88, 5.75, 10.98], [4.2, 1.55, 12.24], [1.55, 4.2, 12.24], [0.0, 0.0, 13.74], [2.88, 2.88, 13.74], [1.55, 1.55, 15.23], [4.2, 4.2, 15.23], [2.88, 0.0, 16.49], [0.0, 2.88, 16.49], [1.33, 4.43, 17.76], [4.43, 1.33, 17.76], [2.88, 2.88, 19.25], [0.0, 0.0, 19.25], [4.43, 4.43, 20.75], [1.33, 1.33, 20.75], [0.01, 2.88, 22.03], [2.88, 5.75, 22.03], [4.21, 1.56, 23.27], [1.56, 4.2, 23.28], [5.75, 0.01, 24.8], [2.88, 2.87, 24.8], [1.62, 1.48, 26.25], [4.15, 4.25, 26.26], [0.02, 2.86, 27.34], [2.88, 5.77, 6.66], [1.17, 10.08, 6.71], [4.6, 7.19, 6.71], [2.87, 8.63, 8.17], [5.75, 5.75, 8.24], [4.41, 10.18, 9.73], [1.34, 7.08, 9.73], [5.75, 8.63, 10.98], [2.88, 11.51, 10.98], [4.2, 7.3, 12.24], [1.55, 9.96, 12.24], [0.0, 5.75, 13.74], [2.88, 8.63, 13.74], [1.55, 7.3, 15.23], [4.2, 9.96, 15.23], [2.88, 5.75, 16.49], [0.0, 8.63, 16.49], [1.33, 10.18, 17.76], [4.43, 7.08, 17.76], [2.88, 8.63, 19.25], [0.0, 5.75, 19.25], [4.43, 10.18, 20.75], [1.33, 7.08, 20.75], [0.0, 8.63, 22.01], [2.88, 0.0, 22.03], [4.23, 7.3, 23.25], [1.54, 9.96, 23.26], [0.01, 5.74, 24.81], [2.88, 8.63, 24.74], [1.73, 7.2, 26.27], [4.03, 10.06, 26.27], [0.0, 8.63, 26.33], [4.49, 6.99, 53.82], [1.47, 10.16, 53.73], [3.34, 6.13, 51.78], [2.62, 11.06, 51.7], [0.07, 8.51, 52.29], [1.42, 1.56, 50.64], [4.53, 4.15, 50.59], [4.4, 9.83, 50.39], [1.58, 7.36, 50.38], [0.1, 11.48, 48.96], [0.11, 5.73, 48.97], [2.97, 2.84, 48.95], [4.29, 7.26, 47.52], [1.65, 9.93, 47.5], [1.41, 4.17, 47.34], [4.52, 1.51, 47.32], [2.97, 5.7, 45.88], [2.97, 11.48, 45.88], [0.09, 8.59, 45.88], [1.42, 1.51, 44.44], [4.53, 4.17, 44.42], [4.29, 9.93, 44.26], [1.64, 7.26, 44.24], [0.09, 11.46, 42.79], [0.09, 5.73, 42.79], [2.97, 2.83, 42.8], [4.29, 7.26, 41.36], [1.65, 9.93, 41.34], [1.41, 4.17, 41.17], [4.52, 1.51, 41.16], [2.97, 5.7, 39.71], [2.97, 11.48, 39.71], [0.09, 8.59, 39.71], [1.42, 1.51, 38.28], [4.53, 4.17, 38.25], [4.29, 9.93, 38.09], [1.64, 7.26, 38.07], [0.09, 11.46, 36.63], [0.09, 5.73, 36.63], [2.97, 2.83, 36.63], [4.29, 7.26, 35.19], [1.65, 9.93, 35.17], [1.41, 4.17, 35.01], [4.52, 1.51, 34.99], [2.95, 5.74, 33.57], [2.97, 11.47, 33.55], [0.09, 8.6, 33.57], [1.51, 1.61, 32.14], [4.38, 4.07, 32.11], [4.28, 9.89, 31.91], [1.63, 7.31, 31.86], [5.54, 0.34, 30.78], [0.38, 5.33, 30.82], [2.97, 2.77, 30.23], [1.57, 4.46, 28.76], [4.33, 1.17, 28.74]], "relaxed_positions_A": [[2.88, 0.01, 6.66], [1.17, 4.33, 6.71], [4.6, 1.44, 6.71], [2.87, 2.88, 8.17], [5.75, 11.51, 8.24], [4.41, 4.42, 9.73], [1.34, 1.33, 9.73], [5.75, 2.88, 10.98], [2.88, 5.75, 10.98], [4.2, 1.55, 12.24], [1.55, 4.2, 12.24], [0.0, 0.0, 13.74], [2.88, 2.88, 13.74], [1.55, 1.55, 15.23], [4.2, 4.2, 15.23], [2.88, 0.0, 16.49], [0.0, 2.88, 16.49], [1.33, 4.43, 17.76], [4.43, 1.33, 17.76], [2.88, 2.88, 19.25], [0.0, 0.0, 19.25], [4.43, 4.43, 20.75], [1.33, 1.33, 20.75], [0.01, 2.88, 22.02], [2.88, 5.75, 22.01], [4.2, 1.55, 23.26], [1.56, 4.2, 23.28], [5.74, 0.01, 24.79], [2.88, 2.87, 24.78], [1.62, 1.49, 26.25], [4.15, 4.25, 26.27], [0.02, 2.86, 27.37], [2.88, 5.77, 6.66], [1.17, 10.08, 6.71], [4.6, 7.19, 6.71], [2.87, 8.63, 8.17], [5.75, 5.75, 8.24], [4.41, 10.18, 9.73], [1.34, 7.08, 9.73], [5.75, 8.63, 10.98], [2.88, 11.51, 10.98], [4.2, 7.3, 12.24], [1.55, 9.96, 12.24], [0.0, 5.75, 13.74], [2.88, 8.63, 13.74], [1.55, 7.3, 15.23], [4.2, 9.96, 15.23], [2.88, 5.75, 16.49], [0.0, 8.63, 16.49], [1.33, 10.18, 17.76], [4.43, 7.08, 17.76], [2.88, 8.63, 19.25], [0.0, 5.75, 19.25], [4.43, 10.18, 20.75], [1.33, 7.08, 20.75], [0.0, 8.63, 22.0], [2.88, 0.0, 22.01], [4.22, 7.3, 23.25], [1.54, 9.96, 23.26], [0.01, 5.74, 24.8], [2.88, 8.63, 24.73], [1.72, 7.2, 26.28], [4.03, 10.05, 26.28], [0.0, 8.63, 26.37], [4.48, 7.0, 53.83], [1.46, 10.17, 53.74], [3.33, 6.14, 51.78], [2.61, 11.07, 51.7], [0.06, 8.52, 52.3], [1.41, 1.57, 50.64], [4.52, 4.16, 50.6], [4.4, 9.83, 50.4], [1.57, 7.37, 50.39], [0.09, 11.49, 48.97], [0.1, 5.73, 48.97], [2.96, 2.85, 48.95], [4.29, 7.27, 47.53], [1.64, 9.93, 47.51], [1.4, 4.18, 47.34], [4.51, 1.51, 47.33], [2.96, 5.71, 45.88], [2.96, 11.49, 45.88], [0.08, 8.59, 45.88], [1.41, 1.51, 44.45], [4.52, 4.18, 44.42], [4.28, 9.94, 44.26], [1.63, 7.27, 44.24], [0.09, 11.46, 42.8], [0.08, 5.73, 42.8], [2.96, 2.84, 42.8], [4.29, 7.27, 41.36], [1.64, 9.93, 41.34], [1.4, 4.18, 41.18], [4.51, 1.51, 41.16], [2.96, 5.71, 39.72], [2.96, 11.49, 39.72], [0.08, 8.59, 39.72], [1.41, 1.51, 38.28], [4.52, 4.18, 38.26], [4.28, 9.94, 38.1], [1.63, 7.27, 38.08], [0.09, 11.46, 36.64], [0.08, 5.73, 36.64], [2.96, 2.84, 36.64], [4.29, 7.27, 35.2], [1.64, 9.93, 35.18], [1.4, 4.18, 35.02], [4.51, 1.51, 35.0], [2.95, 5.75, 33.55], [2.96, 11.48, 33.55], [0.08, 8.59, 33.57], [1.51, 1.62, 32.15], [4.37, 4.08, 32.11], [4.28, 9.9, 31.92], [1.63, 7.32, 31.86], [5.54, 0.36, 30.78], [0.39, 5.31, 30.8], [2.97, 2.78, 30.21], [1.58, 4.46, 28.74], [4.33, 1.17, 28.73]], "largest_force_eV_per_A": 0.027}, "notes_on_the_results": {"known_limit": "Our DFT code often warns that a k-mesh, which is shifted off Γ, lacks the crystal's symmetry. For 107 bulk crystals with that warning, the HSE06 gaps were within 0.1 eV of VASP's. Its effect on the slabs is untested. ", "warnings": ["Cu₂CdGeSe₄'s bare levels, and so the dipole, are those of its partly filled plane, and may be far from a real surface's. So may the line-up, where the crystals hardly bond.", "ZnGa₂Te₄'s bare levels, and so the dipole, are those of its partly filled plane, and may be far from a real surface's. So may the line-up, where the crystals hardly bond.", "In r²SCAN's narrower gaps the two crystals' bands overlap, so charge that passes between them may make the offsets too small."]}, "run_times": ["structure search with the learned potential PET-MAD and D3 (120 atoms): 225 s on 16 vCPUs (AMD EPYC).", "r²SCAN+rVV10 potentials and edges of a bulk crystal in our DFT code, 2 runs (7 to 8 atoms): 7 to 15 s each on 16 vCPUs (AMD EPYC).", "HSE06 band edges of a bulk crystal in our DFT code, 2 runs (7 to 8 atoms): 13 to 19 s each on 16 vCPUs (AMD EPYC).", "r²SCAN+rVV10 relaxation of a slab in our DFT code, 3 runs (56 to 120 atoms): 85 to 349 s each on 16 vCPUs (AMD EPYC).", "r²SCAN+rVV10 single point of a slab in our DFT code, 3 runs (56 to 120 atoms): 33 to 202 s each on 16 vCPUs (AMD EPYC)."]}